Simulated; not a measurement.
{"material": "R-3m RbTmO₂(10-14) on P6₃mc CdS(11-20)", "family": "junctions of semiconductors and insulators", "design": {"substrate": "CdS", "film": "RbTmO2", "fit": 1}, "method": "One abrupt interface between two stoichiometric slabs in vacuum, at 0 K, with the film strained to the substrate. Indices are on the axes of each space group's standard setting. Each crystal was relaxed beforehand in r²SCAN+rVV10 in VASP. The learned potential PET-MAD ranked its faces and endings, and with D3 chose the arrangement, and but for magnetic metals and some other magnets set the film's thinning and inner displacements and each slab's far face, which DFT holds as they are. r²SCAN+rVV10 in our DFT code (PAW, 480 eV, dipole correction) relaxed up to 6 Å on each side of the interface, and the same atoms of each slab alone, for up to three pairs of endings. The values are those of the pair with the highest work of separation less the cost of its two cuts, which is the potential's less what the bare slabs gain in DFT. Band edges are those of the unstrained bulk crystals in HSE06, plus any spin–orbit shift from r²SCAN in VASP, lined up by the atoms' potentials in each slab's middle, and followed to the interface along any field there.", "check_against_measurements": {"summary": "The valence offsets were compared with published measurements on 103 pairs, whatever face was measured, and the conduction offsets on 40, many of them derived from measured gaps. They were 0.91 and 0.93 eV off (root mean square). Half of the valence offsets were within 0.38 eV, but 19 missed by over 1 eV, and the worst by 3.9 eV. Sorted afterwards, those with a face that is said to be made neutral by a partly filled plane, or with a warning of a field, did no better than predicting no change, and those with a gap of over 6 eV were about 1.2 eV off. The work and the dipole are unchecked. About a fifth of the library was added after this comparison: most of its magnets, ordered alloys and semimetals, every crystal of over 24 atoms, and those with Pr, Nd or a noble gas.", "properties": {"valence offset": {"bar": "missed, with a mean error in a change of 0.92 eV, against a bar of 0.35 and 1.76 for predicting no change", "least_change_taken_as_resolved": "0.95 eV"}, "conduction offset": {"bar": "missed, with a mean error in a change of 0.70 eV, against a bar of 0.35 and 1.42 for predicting no change", "least_change_taken_as_resolved": "0.95 eV"}}}, "known_limit": "Where our DFT code holds a lanthanide's 4f shell in the core, it uses pslibrary's PAW files with an added f projector. That projector was set by agreement with VASP, so a repeat in VASP isn't wholly independent.", "warnings": ["The 4f electrons of Tm are held in the core, as for a trivalent atom, by pslibrary's PAW files with an added f projector that was set by agreement with VASP.", "Nothing tests how far the two crystals would react in time, or whether this interface could be grown. Other faces, endings or oxygen contents can give very different values."], "substrate": {"formula": "CdS", "space_group": "P6_3mc", "lattice_lengths_A": [4.149, 4.149, 6.761], "face": "(11-20)", "cells_in_the_ending": 1, "outer_planes_before_relaxing": "Cd₂S₂, Cd₂S₂ at 2.1 Å", "on_the_relaxed_bare_face": "each element's outermost atom lies at a depth of 0.0 Å for S and 0.6 Å for Cd", "hse06_gap_eV": 2.19, "r2scan_rvv10_gap_without_spin_orbit_coupling_eV": 1.59, "spin_orbit_coupling_included": true, "bare_ionisation_energy_eV": 6.67, "bare_electron_affinity_eV": 4.48}, "film": {"formula": "RbTmO2", "space_group": "R-3m", "lattice_lengths_A": [3.403, 3.403, 19.381], "face": "(10-14)", "cells_in_the_ending": 1, "outer_planes_before_relaxing": "RbTmO, O at 0.5 Å, RbTmO at 2.7 Å", "on_the_relaxed_bare_face": "each element's outermost atom lies at a depth of 0.0 Å for Rb, 0.4 Å for O and 0.7 Å for Tm", "note": "The lattice lengths are the unstrained crystal's, and the bare levels the strained film's.", "hse06_gap_eV": 5.12, "r2scan_rvv10_gap_without_spin_orbit_coupling_eV": 4.12, "spin_orbit_coupling_included": true, "bare_ionisation_energy_eV": 4.22, "bare_electron_affinity_eV": -0.89}, "fit": "2 cells of RbTmO₂(10-14) on 1 of CdS(11-20), with [1-210] along [0001], in 48.6 Å² and 100 atoms; the film is strained by −0.7% and −5.0% in the plane and +2.7% along its normal", "values": {"valence_offset_eV": 0.5, "conduction_offset_eV": 3.42, "work_of_separation_J_per_m2": 0.66, "shortest_distance_across_A": 2.18, "interface_dipole_eV": -1.95, "alignment": "staggered (type II), with the lower conduction edge in CdS and the higher valence edge in RbTmO₂"}, "standard_errors": {}, "definitions": {"valence_offset_eV": "The film's valence edge less the substrate's.", "conduction_offset_eV": "The film's conduction edge less the substrate's.", "work_of_separation_J_per_m2": "The energy to part the interface into two relaxed slabs, with the film still strained.", "shortest_distance_across_A": "The shortest distance between an atom of the substrate and one of the film.", "interface_dipole_eV": "How far joining raises the film's levels against the substrate's, from where a common vacuum level puts them."}, "search": ["the learned potential PET-MAD, with D3's dispersion, relaxed 32 placings, and has a work of separation of 0.76 J/m² for this one", "CdS ends, before relaxing and in one cell of its face, in Cd₂S₂, Cd₂S₂ at 2.1 Å", "RbTmO₂ ends, before relaxing and in one cell of its face, in RbTmO, O at 0.5 Å, RbTmO at 2.7 Å", "the potential has no spin, and was given Y in place of Tm"], "other_endings": [], "bonding": "shortest distance across 2.18 Å (O–Cd, the film's atom first); contacts within 1.17 times their covalent radii and 0.7 Å of both atoms' shortest: O–Cd 2.1 per nm² at 2.18 Å, Rb–S 4.1 per nm² at 3.27–3.49 Å, Tm–S 4.1 per nm² at 3.30–3.41 Å, Rb–Cd 2.1 per nm² at 4.09 Å", "structure": {"cell_A": [[6.761, 0.0, 0.0], [0.0, 7.187, 0.0], [0.0, 0.0, 51.84]], "symbols": "Cd Cd S S Cd Cd S S Cd Cd S S Cd Cd S S Cd Cd S S Cd Cd S S Cd Cd S S Cd Cd S S Cd Cd S S O Rb Tm O O Rb Tm O O Rb Tm O O Rb Tm O O Rb Tm O O Rb Tm O O Rb Tm O O Rb Tm O O Rb Tm O O Rb Tm O O Rb Tm O O Rb Tm O O Rb Tm O O Rb Tm O O Rb Tm O O Rb Tm O", "substrate_atoms": 36, "positions_from_the_learned_potential_A": [[6.43, 4.38, 7.19], [3.05, 2.8, 7.19], [4.12, 4.92, 6.58], [0.74, 2.27, 6.57], [6.75, 1.17, 8.7], [3.37, 6.02, 8.7], [4.19, 1.24, 8.8], [0.81, 5.95, 8.8], [6.74, 4.77, 10.89], [3.36, 2.42, 10.89], [4.19, 4.81, 10.82], [0.81, 2.37, 10.82], [0.0, 1.2, 12.92], [3.38, 5.99, 12.92], [4.22, 1.2, 12.92], [0.84, 5.99, 12.92], [0.0, 4.79, 14.99], [3.38, 2.4, 14.99], [4.22, 4.79, 14.99], [0.84, 2.4, 14.99], [0.0, 1.2, 17.06], [3.38, 5.99, 17.06], [4.22, 1.2, 17.06], [0.84, 5.99, 17.06], [6.75, 4.76, 19.05], [3.37, 2.34, 19.16], [4.21, 4.74, 19.13], [0.82, 2.38, 19.15], [6.67, 1.17, 21.16], [3.37, 5.92, 21.19], [4.12, 1.16, 21.3], [0.81, 5.98, 21.17], [6.4, 4.34, 22.57], [3.2, 2.38, 23.32], [4.11, 4.77, 23.31], [0.65, 2.27, 23.3], [1.53, 0.38, 44.81], [3.23, 2.56, 45.27], [3.22, 6.18, 44.45], [4.91, 4.63, 44.27], [3.22, 6.15, 42.27], [1.53, 1.17, 42.06], [1.53, 4.66, 41.93], [3.22, 3.25, 41.54], [1.53, 4.8, 39.6], [3.22, 6.89, 39.27], [3.22, 3.3, 39.27], [4.91, 1.79, 38.94], [3.22, 3.34, 37.02], [1.53, 5.43, 36.68], [1.53, 1.84, 36.68], [3.22, 0.34, 36.35], [1.53, 1.89, 34.43], [3.22, 3.98, 34.1], [3.22, 0.38, 34.09], [4.91, 6.07, 33.76], [3.22, 0.43, 31.84], [1.53, 2.52, 31.51], [1.53, 6.11, 31.51], [3.22, 4.61, 31.18], [1.52, 6.18, 29.25], [3.22, 0.98, 28.45], [3.21, 4.75, 28.83], [4.89, 3.29, 28.45], [3.19, 4.78, 26.59], [1.59, 6.77, 25.22], [1.49, 3.25, 26.28], [3.27, 1.97, 25.5], [4.91, 0.38, 44.81], [6.61, 2.56, 45.27], [6.6, 6.18, 44.45], [1.53, 4.63, 44.27], [6.6, 6.15, 42.27], [4.91, 1.17, 42.06], [4.91, 4.66, 41.93], [6.6, 3.25, 41.54], [4.91, 4.8, 39.6], [6.6, 6.89, 39.27], [6.6, 3.3, 39.27], [1.53, 1.79, 38.94], [6.6, 3.34, 37.02], [4.91, 5.43, 36.68], [4.91, 1.84, 36.68], [6.6, 0.34, 36.35], [4.91, 1.89, 34.43], [6.6, 3.98, 34.1], [6.6, 0.38, 34.09], [1.53, 6.07, 33.76], [6.6, 0.43, 31.84], [4.91, 2.52, 31.51], [4.91, 6.11, 31.51], [6.6, 4.61, 31.18], [4.92, 6.17, 29.24], [6.59, 1.13, 28.86], [6.61, 4.77, 28.83], [1.55, 3.26, 28.48], [6.64, 4.79, 26.46], [5.02, 6.92, 25.55], [4.94, 3.35, 26.25], [6.57, 1.85, 26.29]], "relaxed_positions_A": [[6.43, 4.38, 7.19], [3.05, 2.8, 7.19], [4.12, 4.92, 6.58], [0.74, 2.27, 6.57], [6.75, 1.17, 8.7], [3.37, 6.02, 8.7], [4.19, 1.24, 8.8], [0.81, 5.95, 8.8], [6.74, 4.77, 10.89], [3.36, 2.42, 10.89], [4.19, 4.81, 10.82], [0.81, 2.37, 10.82], [0.0, 1.2, 12.92], [3.38, 5.99, 12.92], [4.22, 1.2, 12.92], [0.84, 5.99, 12.92], [0.0, 4.79, 14.99], [3.38, 2.4, 14.99], [4.22, 4.79, 14.99], [0.84, 2.4, 14.99], [0.0, 1.2, 17.06], [3.38, 5.99, 17.06], [4.22, 1.2, 17.06], [0.84, 5.99, 17.06], [6.76, 4.76, 19.09], [3.39, 2.34, 19.2], [4.22, 4.75, 19.12], [0.84, 2.38, 19.12], [6.7, 1.17, 21.17], [3.4, 5.93, 21.22], [4.16, 1.18, 21.32], [0.84, 5.98, 21.16], [6.45, 4.37, 22.65], [3.26, 2.4, 23.41], [4.14, 4.81, 23.33], [0.73, 2.27, 23.27], [1.53, 0.37, 44.65], [3.22, 2.56, 45.11], [3.22, 6.18, 44.29], [4.91, 4.63, 44.11], [3.22, 6.15, 42.12], [1.53, 1.17, 41.9], [1.53, 4.65, 41.78], [3.22, 3.24, 41.39], [1.53, 4.79, 39.45], [3.22, 6.89, 39.11], [3.22, 3.29, 39.11], [4.91, 1.79, 38.78], [3.22, 3.34, 36.86], [1.53, 5.43, 36.53], [1.53, 1.83, 36.53], [3.22, 0.33, 36.2], [1.53, 1.88, 34.28], [3.22, 3.97, 33.94], [3.22, 0.38, 33.94], [4.91, 6.06, 33.61], [3.22, 0.43, 31.69], [1.53, 2.52, 31.36], [1.53, 6.11, 31.36], [3.22, 4.61, 31.02], [1.52, 6.14, 29.14], [3.21, 1.02, 28.56], [3.21, 4.74, 28.77], [4.89, 3.31, 28.42], [3.19, 4.74, 26.57], [1.56, 6.79, 25.36], [1.48, 3.26, 26.32], [3.27, 2.0, 25.55], [4.91, 0.37, 44.65], [6.6, 2.56, 45.11], [6.6, 6.18, 44.29], [1.53, 4.63, 44.11], [6.6, 6.15, 42.12], [4.91, 1.17, 41.9], [4.91, 4.65, 41.78], [6.6, 3.24, 41.39], [4.91, 4.79, 39.45], [6.6, 6.89, 39.11], [6.6, 3.29, 39.11], [1.53, 1.79, 38.78], [6.6, 3.34, 36.86], [4.91, 5.43, 36.53], [4.91, 1.83, 36.53], [6.6, 0.33, 36.2], [4.91, 1.88, 34.28], [6.6, 3.97, 33.94], [6.6, 0.38, 33.94], [1.53, 6.06, 33.61], [6.6, 0.43, 31.69], [4.91, 2.52, 31.36], [4.91, 6.11, 31.36], [6.6, 4.61, 31.02], [4.92, 6.14, 29.12], [6.59, 1.11, 28.81], [6.6, 4.76, 28.79], [1.54, 3.28, 28.44], [6.64, 4.74, 26.43], [4.97, 6.89, 25.71], [4.95, 3.33, 26.3], [6.57, 1.89, 26.25]], "largest_force_eV_per_A": 0.039}, "notes_on_the_results": {"warnings": ["In the slab of RbTmO₂, the elements' potentials have shifted from the bulk's by amounts that differ by 0.82 eV, and their mean places its edges."]}, "run_times": ["structure search with the learned potential PET-MAD and D3 (100 atoms): 274 s on 16 vCPUs (AMD EPYC).", "r²SCAN+rVV10 potentials and edges of a bulk crystal in our DFT code, 2 runs (4 atoms): 5 s each on 16 vCPUs (AMD EPYC, Intel Xeon).", "HSE06 band edges of a bulk crystal in our DFT code (4 atoms): 23 s on 16 vCPUs (Intel Xeon).", "HSE06 band edges of a bulk crystal in our DFT code (4 atoms): 40 s on 16 vCPUs (AMD EPYC).", "r²SCAN+rVV10 relaxation of a slab in our DFT code, 3 runs (36 to 100 atoms): 16 to 576 s each on 16 vCPUs (AMD EPYC).", "r²SCAN+rVV10 single point of a slab in our DFT code, 3 runs (36 to 100 atoms): 44 to 278 s each on 16 vCPUs (AMD EPYC, Intel Xeon)."]}